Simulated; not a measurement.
{"property": "nucleation of a metal on a surface: a small cluster, flat against heaped", "metal": "Ir", "atoms": 6, "substrate": "bare TaC(100)", "series": ["Ir clusters on bare TaC(100), by the number of atoms", "Clusters of 6 atoms on bare TaC(100), by the metal", "Clusters of 6 Ir atoms, by the substrate"], "slab": "The slab was cut from the bulk crystal, with 4 atomic layers. The lowest 2 are held at the bulk's places. Its cell has 104 atoms. ", "method": "Plane-wave PAW DFT, with a dipole correction, a 3×3 k-mesh and 0.15 eV of Gaussian smearing, from which the energies are extrapolated to none. r²SCAN+rVV10 (cutoff 570 eV) chose the structures. RPBE (420 eV) and PBEsol (420 eV) relaxed those again wherever they give a value, with no wider search. All are on r²SCAN+rVV10's lattice. In the DFT code each final energy had a search for lower electronic states with collinear spins, which doesn't try every magnetic order. There is no spin–orbit, zero-point or thermal term, and no vibrations were calculated. The free atom is in each method's lowest state, which needn't be the real atom's.", "search": "The learned potentials PET-MAD-S v1.6.0 and PET-OMat-S v1.0.0 (with D3) and a third one relaxed 510 random, grown and altered starts, and any that split or came within 4.3 Å of its periodic image was dropped. r²SCAN+rVV10 at 450 eV on a 2×2 k-mesh shifted off Γ began to relax 20 of their low structures, and went on with 4, of which 2 had the full settings. A potential also chose some of the relaxations' steps, but every structure here ends on DFT's own forces (at most 0.06 eV/Å, or 0.08 in the other relaxed methods).", "definitions": "A cluster is heaped if an atom sits on top of others, or stands over 1.2 Å above one and clearly further from the slab, so an upright one counts. Any other is called flat, and can be tilted, puckered or even three-dimensional. Either may be a saddle. One under which a bond of the slab has parted counts apart, as reacted. Reactions, alloying and defects weren't searched for. But for their difference, the energies are of the lower of flat and heaped, and a positive binding is a gain.", "known_errors": "This method missed our own marks against measurements. In r²SCAN+rVV10, dimers' binding on metals had a median error of 47% (0.09 eV; always guessing the measured median gives 34%), too strong in 6 of 14, with the right sign in 10 of 11 changes over 0.1 eV. Lone atoms' binding, nearly all on metals, had a median error of 26% (0.53 eV; always guessing the measured median gives 15%), too strong in 21 of 26, with the right sign in 48 of 62 changes over 0.1 eV. Whether the flat cluster of six is the lower gave the observed wetting in 50 of 59 pairs, and wrongly said 'wets' in 9 and 'does not wet' in 0, while guessing that metals alone are wetted gets 50. No nitride, silica or passivated face was among these. A search of twice the effort from another seed, on 25 random pairs of this sort, ended over 0.1 eV lower for 8 of 129 structures and as much higher for 1 (by at most 1.2 eV, or 11% of that one's binding against free atoms). It found 6 forms that the first hadn't, and missed 3. With a denser mesh (and a metal one layer thicker) or a wider sheet, the binding per atom of 12 clusters of four against free atoms moved by at most 0.09 eV (2%). Heaped less flat moved by at most 0.11 eV (10% of its mean size), but for one case whose new search missed the lowest heap, by 2.0 eV.", "doubts": ["Some of these results are doubtful; see the notes after them."], "energies_eV": {"heaped less flat, for the whole cluster (positive if flat is lower)": {"r²SCAN+rVV10": -0.27, "RPBE": -0.46, "PBEsol": -0.1}, "binding per atom, against lone adatoms": {"r²SCAN+rVV10": 0.84, "RPBE": 0.69, "PBEsol": 0.86}, "binding of the last atom, against a lone adatom": {"r²SCAN+rVV10": 0.93, "RPBE": 0.71, "PBEsol": 0.93}, "energy per atom over the bulk metal": {"r²SCAN+rVV10": 1.06, "RPBE": 0.84, "PBEsol": 1.06}, "binding per atom, against free atoms": {"r²SCAN+rVV10": 6.52, "RPBE": 5.68, "PBEsol": 7.32}, "binding against two clusters, of 4 and 2 atoms": {"r²SCAN+rVV10": 0.81, "RPBE": 0.83, "PBEsol": 0.91}, "binding against two clusters, of 3 and 3 atoms": {"r²SCAN+rVV10": 0.64, "RPBE": 0.67, "PBEsol": 0.68}}, "agreement_on_the_sign": {"heaped less flat, for the whole cluster (positive if flat is lower)": "all 3 methods agree", "binding per atom, against lone adatoms": "all 3 methods agree"}, "structures_in_r²SCAN+rVV10": {"surface_cell_ang": [[11.35, 0.0], [0.0, 11.35]], "flat": {"shape": "planar", "raised_atoms": 0, "distances_between_neighbours_ang": [2.68, 2.68, 2.69, 2.69, 2.69, 2.69, 3.12], "each_atom's_nearest_in_the_slab_ang": ["C 1.92", "C 1.93", "C 1.94", "C 1.92", "C 1.94", "C 1.93"], "heights_over_the_clean_slab's_highest_atom_but_H_ang": [1.71, 1.75, 1.76, 1.71, 1.76, 1.75], "largest_move_of_a_slab_atom_but_H_ang": 0.22, "bader_charge_e": -2.42, "atoms'_Hirshfeld_moments_muB": [0.0, 0.0, 0.0, 0.0, 0.0, 0.0], "moment_of_the_cell_muB": 0.0, "work_function_eV": 4.56, "binding_within_the_cluster_lifted_off_and_frozen_eV": 16.44, "binding_of_that_frozen_cluster_to_the_slab_eV": 22.4, "distance_to_its_periodic_image_ang": 5.4, "atoms_from_its_middle_ang": ["Ir -1.29 0.88 -0.03", "Ir 0.37 2.99 0.01", "Ir -2.58 -1.48 0.02", "Ir 1.29 -0.88 -0.03", "Ir 2.58 1.48 0.02", "Ir -0.37 -2.99 0.01"], "nearest_slab_atoms_ang": ["C 1.31 -0.88 -1.95", "C -1.32 0.88 -1.95", "C 0.44 3.52 -1.84", "C -0.44 -3.52 -1.84", "C 3.09 1.76 -1.83", "C -3.09 -1.76 -1.83", "Ta -0.85 -1.28 -1.86", "Ta 0.85 1.28 -1.86", "Ta -3.55 0.48 -1.79", "Ta 3.55 -0.48 -1.79", "Ta 1.83 -3.10 -1.80", "Ta -1.83 3.10 -1.80", "Ta 2.69 4.01 -1.85", "Ta -2.69 -4.01 -1.85", "Ta 0.00 5.68 -1.81", "Ta 5.26 2.19 -1.88", "Ta -5.26 -2.19 -1.88"]}, "heaped": {"shape": "three-dimensional", "raised_atoms": 1, "distances_between_neighbours_ang": [2.54, 2.57, 2.61, 2.62, 2.67, 2.72, 2.78, 2.79, 2.87], "each_atom's_nearest_in_the_slab_ang": ["C 1.92", "C 1.94", "Ta 3.53", "C 1.95", "C 1.94", "C 1.93"], "heights_over_the_clean_slab's_highest_atom_but_H_ang": [1.72, 1.76, 3.41, 1.74, 1.72, 1.73], "largest_move_of_a_slab_atom_but_H_ang": 0.2, "bader_charge_e": -2.3, "atoms'_Hirshfeld_moments_muB": [0.0, 0.0, 0.0, 0.0, 0.0, 0.0], "moment_of_the_cell_muB": 0.0, "work_function_eV": 4.3, "binding_within_the_cluster_lifted_off_and_frozen_eV": 18.16, "binding_of_that_frozen_cluster_to_the_slab_eV": 20.95, "distance_to_its_periodic_image_ang": 5.1, "atoms_from_its_middle_ang": ["Ir 0.18 -2.69 -0.29", "Ir -0.56 1.26 -0.25", "Ir -0.14 -0.72 1.40", "Ir -2.04 -1.02 -0.27", "Ir 1.77 -0.40 -0.29", "Ir 0.78 3.58 -0.29"], "nearest_slab_atoms_ang": ["C 0.30 -2.97 -2.19", "C 1.21 4.09 -2.10", "C -0.61 1.44 -2.18", "C 2.08 -0.30 -2.21", "C -2.36 -1.19 -2.18", "Ta -1.12 3.64 -2.07", "Ta 1.70 1.87 -2.04", "Ta -0.14 -0.75 -2.14", "Ta -2.85 1.03 -2.05", "Ta 2.54 -2.52 -2.04", "Ta -1.94 -3.43 -2.05", "Ta 0.74 -5.11 -2.06", "Ta 4.25 0.13 -2.13", "Ta -4.53 -1.63 -2.13", "Ta 3.40 4.52 -2.16"]}}, "lone_adatom": {"binding_against_the_free_atom_eV": {"r²SCAN+rVV10": 5.68, "RPBE": 4.99, "PBEsol": 6.46}, "in_r²SCAN+rVV10": {"each_atom's_nearest_in_the_slab_ang": ["C 1.89"], "heights_over_the_clean_slab's_highest_atom_but_H_ang": [1.68], "largest_move_of_a_slab_atom_but_H_ang": 0.18, "bader_charge_e": -0.63, "atoms'_Hirshfeld_moments_muB": [0.0], "moment_of_the_cell_muB": 0.0, "work_function_eV": 3.63}}, "free_atom's_unpaired_electrons": {"r²SCAN+rVV10": 3.0, "RPBE": 3.0, "PBEsol": 3.0}, "bulk_metal_cohesive_energy_eV": {"r²SCAN+rVV10": 7.58, "RPBE": 6.53, "PBEsol": 8.38}, "clean_slab_in_r²SCAN+rVV10": {"work_function_eV": 3.57}, "other_runs": "Those of the lone adatom, the clean slab and the other references are in this pair's record of two atoms, and each smaller cluster's in its own.", "notes_on_the_results": {"doubts": ["With 5 Ir a learned potential gave a lower structure that came too near its periodic image, such as an endless chain, so a larger cell may hold a lower and longer shape."]}, "run_times": ["relaxations with a learned potential, and not DFT, 5 runs (110 atoms): 1 to 29 s each on one shared H100.", "search for a cluster's structures on the learned potential PET-MAD-S v1.6.0 (110 atoms): 623 s on 8 vCPUs (AMD EPYC).", "search for a cluster's structures on the learned potential PET-OMat-S v1.0.0 (110 atoms): 329 s on 8 vCPUs (AMD EPYC).", "r²SCAN+rVV10 points of a first look at a cluster, in the DFT code, 8 runs (110 atoms): 245 to 605 s each on 16 vCPUs (AMD EPYC, Intel Xeon).", "r²SCAN+rVV10 points of a first look at a cluster (first steps chosen on PET-MAD-S v1.6.0, corrected to them), in the DFT code, 7 runs (110 atoms): 251 to 569 s each on 16 vCPUs (AMD EPYC, Intel Xeon).", "r²SCAN+rVV10 points of a first look at a cluster (first steps chosen on PET-OMat-S v1.0.0, corrected to them), in the DFT code, 5 runs (110 atoms): 263 to 548 s each on 16 vCPUs (AMD EPYC, Intel Xeon).", "r²SCAN+rVV10 points that relax a cluster (first steps chosen on PET-MAD-S v1.6.0, corrected to them), in the DFT code, 3 runs (110 atoms): 181 to 270 s each on 8 vCPUs (Intel Xeon).", "r²SCAN+rVV10 points that relax a cluster, with the search for lower states (first steps chosen on PET-MAD-S v1.6.0, corrected to them), in the DFT code, 2 runs (110 atoms): 929 to 944 s each on 32 vCPUs (AMD EPYC).", "RPBE points that relax a cluster, with the search for lower states (first steps chosen on PET-MAD-S v1.6.0, corrected to them), in the DFT code, 2 runs (110 atoms): 340 to 615 s each on 32 vCPUs (AMD EPYC, Intel Xeon).", "PBEsol points that relax a cluster, with the search for lower states (first steps chosen on PET-MAD-S v1.6.0, corrected to them), in the DFT code, 2 runs (110 atoms): 393 to 438 s each on 32 vCPUs (AMD EPYC).", "r²SCAN+rVV10 single points of a cluster lifted off its slab, with the search for lower states, in the DFT code, 2 runs (6 atoms): 1,090 to 1,149 s each on 8 vCPUs (AMD EPYC)."]}